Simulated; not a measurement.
{"film": "amorphous In–Ga oxide (In:Ga = 1:2)", "defect": "an added N₂ molecule", "series": "N₂ molecules in amorphous In–Ga oxide (In:Ga = 1:2), from site to site", "method": "Plane-wave PAW DFT in our DFT code, at the one k-point (¼, ¼, ¼) and at the film's own fixed lattice. r²SCAN found the structures, with the middle of a smooth cutoff at 330 eV in the searches and then at 540 eV. HSE06, DD-PBE0 and HISS are single points at those structures, at 510 eV. DD-PBE0 has 1/ε∞ = 0.284 of exact exchange, by the film's calculated ε∞, and HISS is a double range-separated hybrid. An even number of electrons was relaxed without spin, and then tested for a lower magnetic state in r²SCAN, but not in the hybrids. \"HSE06, relaxed\" is no single point, but has each structure converged again in HSE06. At each charge DFT relaxed starting structures about the site. Where a first round of those gave a form of the wanted sort, with an even number of electrons, a learned potential proposed more. The lowest form of that sort was taken, which needn't be the lowest in the cell. Where hops were searched, it then settled, step by step, into any lower minimum that it reaches with its charge kept, either over less than 0.2 eV or, if that minimum is no hop away, by a way no higher than its lowest hop. The film wasn't annealed about it. Only whole, neutral N₂ was searched. The first starts lay within about 3.5 Å of the chosen O, and were followed wherever they relaxed to. No dispersion correction was added, which would lower a molecule's energy in the film. Its turning and rattling are treated as harmonic vibrations, which is crude in a wide void. A hop moves the defect by over 1.5 Å, or changes which anions are bonded to each other. It keeps its charge all the way, and in r²SCAN has a barrier back of at least 0.15 eV. Ways on which the charge leaves for a band weren't aimed at, and don't count. A hop may only cross the void that it's in, and leaving that can take several times as much, so the lowest doesn't show how mobile it is. It starts beside its cell's widest void, so the barriers to leaving that are probably higher than those between narrower places. A hop's barrier is r²SCAN's highest saddle over the start, with no zero-point energy or correction for images. Where it has several, those within 0.1 eV of that one were tested too, and some lower ones, as where its prefactor is large. Its rate adds the waiting time over any of them that lengthens the wait by a quarter or more in some method. An untested one may still be the slowest. A rate is along that one way, and counts no time in any minimum but the start. A hop's end may fall further. A single hop may be undone, so these aren't the activation energies of diffusion. Climbing-image nudged elastic bands (NEBs) ran towards the likeliest neighbouring minima. A saddle was sought at each hump, and any that converged was relaxed down both sides, until saddles, or NEBs with no hump, joined the two ends, or a few rounds had run. The lowest hops found are given, with each sort of end in turn. Rates are from harmonic transition-state theory with quantum modes and no thermal expansion, times Skodje and Truhlar's tunnelling factor for a parabolic barrier. A prefactor is one saddle's rate divided by exp(−barrier/kT), so it includes the zero-point energy, which the barrier leaves out. Every method's rate has r²SCAN's prefactor, in which any other mode within 15 cm⁻¹ of zero counts as 15. The modes are the whole cell's, at the lower cutoff. Structures and charges are r²SCAN's. A way that was still unjoined after a few rounds of NEBs was dropped, unless those put it under every joined hop, in which case more were run. In, Ga and Zn count as bonded to O, F or N within 2.65, 2.35 and 2.5 Å, and to Cl within 0.35 more. Two anions are bonded within 2.1 Å, or 2.3 with Cl. A metal's count of O leaves out an added O₂. Its bond to O is broken or made if it passes that length by 0.15 Å on both sides.", "film's_making": "The film is modelled by 8 cubic, periodic and stoichiometric cells of 180 atoms, with no surface and no hydrogen of their own. A learned potential cooled each from a melt, at 10 K/ps from 1,900 to 700 K, at no pressure. r²SCAN relaxed the cells to zero pressure, though a cube keeps a shear stress of about 1 GPa, and aged them: it put a vacancy (neutral, and +2) or a proton at each O, or a hydride beside each metal atom, relaxed, undid that and relaxed again, and kept any form that was over 0.04 eV lower with no O–O or metal–metal bond. A wider search can still find lower ones. A sputtered or ALD film isn't made so, and its structure may differ.", "known_errors": "At 14 sites of seven such defects in two compositions, r²SCAN's search was repeated with about twice the starts and paths. Two, of F and Cl in an O's place, found lower starts and hadn't ended. Of the others' 14 lowest barriers, eight stayed within 0.05 eV, and six fell, by 3 to 23%, so a lower hop is often missed. Converged again in cells four times as large, in r²SCAN at the lower cutoff, 13 barriers moved by 0.06 eV (root mean square; 4% of their mean), and one of them by about 20%. Another, which moves 26 atoms, didn't converge there. At the same structures, 94 r²SCAN barriers, none of them O₂'s, differed in VASP by 0.05 eV (root mean square; 4% of their mean), and the oxide ion's by 9%. Against the RPA at the same structures, 131 barriers of F, Cl, N₂ and the oxide ion differed by 8% in r²SCAN, 4% in HSE06, 5% in DD-PBE0 and 14% in HISS (root mean squares, over their mean of 1.3 eV). These defects' prefactors weren't tested, and nor was the harmonic approximation.", "lab_check": "We know of no measured barrier or rate that is surely this defect's, so these values are unchecked.", "cell": {"atoms": "In24 Ga48 O108", "side_Å": 13.18, "film's_density_g/cm³": 5.82}, "site": "cell 8, site 87, an O that was chosen beside its cell's widest void", "charges": [{"charge": "0", "start": {"it_is": "an N₂ molecule", "bonds": ["N–N at 1.101 Å"], "its_anions": [{"atom": "N", "its_metals_(and_how_many_O_each_has)": "In at 2.62 Å (4 O)", "Bader_charge_e": -0.11}, {"atom": "N", "its_metals_(and_how_many_O_each_has)": "none", "Bader_charge_e": -0.03}]}, "search": "12 relaxations at neighbouring places, 10 NEBs and 9 saddles, some of which may be the same", "hops": [{"hop": "N₂ moves to another place", "its_move_Å": 5.27, "saddles_on_the_way": 2, "film's_change": {"furthest_move": "N by 5.34 Å", "move_over_0.5_Å": "2 N and 1 O", "bonds_broken": "1 In–O", "bonds_made": "4 In–O"}, "saddle": {"its_unstable_mode_moves_most": "N", "bonds": ["N–N at 1.099 Å"], "its_anions": [{"atom": "N", "its_metals_(and_how_many_O_each_has)": "none", "Bader_charge_e": -0.08}, {"atom": "N", "its_metals_(and_how_many_O_each_has)": "none", "Bader_charge_e": -0.01}], "atoms_within_3.5_Å_of_the_moving_N_xyz": "N 0.00 0.00 0.00; N -0.77 -0.01 -0.78; O -0.60 2.48 0.27; O -0.27 -2.53 0.37; O 2.06 -1.46 -0.48; Ga -0.02 2.24 -1.53; O 0.75 0.79 -2.54; O -2.20 -0.30 1.65; Ga 1.49 -2.04 1.23; Ga -2.06 1.55 1.13; Ga -2.02 -1.85 0.67; O 1.09 -0.80 2.55; In 0.72 -2.39 -1.72", "imaginary_wavenumber_cm⁻¹": 84}, "end": {"it_is": "an N₂ molecule", "bonds": ["N–N at 1.096 Å"], "its_anions": [{"atom": "N", "its_metals_(and_how_many_O_each_has)": "none", "Bader_charge_e": -0.12}, {"atom": "N", "its_metals_(and_how_many_O_each_has)": "none", "Bader_charge_e": 0.02}]}, "end_over_the_start_eV": {"r²SCAN": 0.24, "HSE06": 0.27, "DD-PBE0": 0.27, "HISS": 0.27, "HSE06, relaxed": 0.26}, "barrier_eV": {"r²SCAN": 0.56, "HSE06": 0.58, "DD-PBE0": 0.58, "HISS": 0.59, "HSE06, relaxed": 0.58}, "barrier's_range_across_methods": {"eV": 0.02, "percent_of_their_mean": 4}, "zero-point_change_eV": 0.01, "rates": {"100 °C": {"prefactor_THz": 1.7, "log10_of_the_rate_per_second": {"r²SCAN": 4.6, "HSE06": 4.3, "DD-PBE0": 4.4, "HISS": 4.3, "HSE06, relaxed": 4.5}, "range_in_decades": 0.3}, "250 °C": {"prefactor_THz": 1.9, "log10_of_the_rate_per_second": {"r²SCAN": 6.8, "HSE06": 6.6, "DD-PBE0": 6.7, "HISS": 6.6, "HSE06, relaxed": 6.7}, "range_in_decades": 0.2}, "400 °C": {"prefactor_THz": 1.9, "log10_of_the_rate_per_second": {"r²SCAN": 8.1, "HSE06": 7.9, "DD-PBE0": 7.9, "HISS": 7.9, "HSE06, relaxed": 8.0}, "range_in_decades": 0.2}}}], "barriers_of_the_other_hops_that_were_found,_in_r²SCAN_at_the_lower_cutoff_eV": [0.94, 1.87, 2.27]}], "note_on_the_runs": "A run of rough relaxations has up to four, with the time of all and the steps of the longest.", "run_times": ["rough r²SCAN relaxations of a search, in our DFT code, 3 runs (182 atoms): 535 to 862 s each on 4 vCPUs (AMD EPYC, AMD EPYC 9755).", "rough r²SCAN bands, with their saddles and descents, in our DFT code, 10 runs (182 atoms): 277 to 5,935 s each on 4 vCPUs (AMD EPYC, AMD EPYC 9755, Intel Xeon).", "r²SCAN saddle search and single point, in our DFT code (182 atoms): 444 s on 8 vCPUs (AMD EPYC 9755).", "single points in HSE06, DD-PBE0, HISS, with the search for lower states, in our DFT code, 2 runs (182 atoms): 41 to 64 s each on one H100.", "HSE06 saddle search and single point, in our DFT code (182 atoms): 42 s on one H100.", "r²SCAN relaxation and single point, in our DFT code (182 atoms): 325 s on 8 vCPUs (Intel Xeon).", "HSE06 relaxation and single point, in our DFT code (182 atoms): 23 s on one H100.", "the whole cell's rough r²SCAN force constants, by finite differences, in our DFT code, 2 runs (182 atoms): 226 to 230 s each on one H100."]}